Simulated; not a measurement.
{"formula": "BaN", "space_group": "C2/m", "property": "effective masses", "method": {"name": "r²SCAN+rVV10 without spin–orbit coupling or phonons, as the bare bands' conductivity masses, averaged over each edge's carriers at 300 K", "program": "Our DFT code and BoltzTraP2 26.3.1", "known_error": "We have no test on magnets or on bands as narrow as its holes', whose masses depend strongly on the functional, and whose real carriers often hop as small polarons."}, "notes": ["A carrier's mass is the harmonic mean over directions.", "The distance to the next band is the least at one k-point, among the states within 0.1 eV of the edge.", "The masses are averaged over magnetic domains.", "The moments are held in their order, which a real crystal may have lost at 300 K. Another order, even of nearly the same energy, can halve or double a heavy mass.", "The remaining notes are on the crystal's structure and ground state.", "r²SCAN+rVV10 can choose the wrong magnetic order, or give one to a crystal that really has none."], "caution": "Some of these results are doubtful; see the notes after them.", "values": {"electron_mass_mₑ": 2.1, "electron_masses_by_direction_mₑ": {"normal to the ab plane": 1.7, "along b": 1.9, "along a": 3.1}, "electron_density_of_states_mass_mₑ": 2.9, "effective_density_of_conduction_states_at_300_K_per_cm3": 1.2e+20, "distance_to_the_next_conduction_band_of_its_spin_eV": 0.23, "hole_mass_mₑ": 3.6, "hole_masses_by_direction_mₑ": {"along b": 2.7, "along a": 3.0, "along c": 7.4}, "hole_density_of_states_mass_mₑ": 4.8, "effective_density_of_valence_states_at_300_K_per_cm3": 2.7e+20, "distance_to_the_next_valence_band_of_its_spin_eV": 0.04}, "structure": {"cell": {"a": 14.244, "b": 3.953, "c": 6.813, "beta": 91.01}, "sites": [["Ba", "4i", 0.1443, 0, 0.4104], ["Ba", "4i", 0.3577, 0, 0.0912], ["N", "4i", 0.238, 0, 0.7521], ["N", "4i", 0.4846, 0, 0.4151]], "relaxed_in": "r²SCAN+rVV10", "starting_structure": "a guess, made by putting other elements into another crystal's structure, and relaxing or resizing it with learned potentials"}, "ground_state": {"method": "r²SCAN+rVV10", "program": "our DFT code", "energy_above_hull_meV_per_atom": 22, "magnetic_order": "antiferromagnetic"}, "notes_on_the_results": {"notes": ["The gap of these bands, 0.66 eV, is well under HSE06's, 1.25, so their edges may be other states than the real ones, or have other shapes.", "The magnetic cell is twice as large as the crystal's primitive cell. That folds the bands, so the next band can be the same one, brought from another wavevector.", "The remaining notes are on the crystal's structure and ground state.", "Only estimates put some other structures of this formula higher, so one may still be lower. They rest partly on a stored DFT result in VASP's r²SCAN, shifted by a fit to the scale of our DFT code's r²SCAN+rVV10, and partly on a structure that a learned potential relaxed, and DFT didn't.", "Where a spin is spread over several atoms, as here, the gap in r²SCAN+rVV10 was typically about half of HSE06's in our tests."]}, "run_times": {"this_property": ["Our DFT code, r²SCAN+rVV10 single point with band energies, 6 runs (16 atoms, 96 k-points, spin-polarised): from 15 s (bands at 1 k-point) to 49 s (bands at 320 k-points) on 16 vCPUs (AMD EPYC), summing to 3.8 min.", "BoltzTraP2, band interpolation and Boltzmann transport (16 atoms, 12 bands, 596 irreducible k-points): 8 s on 4 vCPUs (Intel Xeon).", "Together these used 61 vCPU-minutes."]}}